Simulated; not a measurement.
{"material": "F-43m ScPtSb(110) on Fm-3m CaF₂(110)", "family": "junctions of semiconductors and insulators", "design": {"substrate": "CaF2", "film": "ScPtSb", "fit": 1}, "method": "One abrupt interface between two stoichiometric slabs in vacuum, at 0 K, with the film strained to the substrate. Indices are on the axes of each space group's standard setting. Each crystal was relaxed beforehand in r²SCAN+rVV10 in VASP. The learned potential PET-MAD ranked its faces and endings, and with D3 chose the arrangement, and but for magnetic metals and some other magnets set the film's thinning and inner displacements and each slab's far face, which DFT holds as they are. r²SCAN+rVV10 in our DFT code (PAW, 480 eV, dipole correction) relaxed up to 6 Å on each side of the interface, and the same atoms of each slab alone, for up to three pairs of endings. The values are those of the pair with the highest work of separation less the cost of its two cuts, which is the potential's less what the bare slabs gain in DFT. Band edges are those of the unstrained bulk crystals in HSE06, plus any spin–orbit shift from r²SCAN in VASP, lined up by the atoms' potentials in each slab's middle, and followed to the interface along any field there.", "check_against_measurements": {"summary": "The valence offsets were compared with published measurements on 103 pairs, whatever face was measured, and the conduction offsets on 40, many of them derived from measured gaps. They were 0.91 and 0.93 eV off (root mean square). Half of the valence offsets were within 0.38 eV, but 19 missed by over 1 eV, and the worst by 3.9 eV. Sorted afterwards, those with a face that is said to be made neutral by a partly filled plane, or with a warning of a field, did no better than predicting no change, and those with a gap of over 6 eV were about 1.2 eV off. The work and the dipole are unchecked. About a fifth of the library was added after this comparison: most of its magnets, ordered alloys and semimetals, every crystal of over 24 atoms, and those with Pr, Nd or a noble gas.", "properties": {"valence offset": {"bar": "missed, with a mean error in a change of 0.92 eV, against a bar of 0.35 and 1.76 for predicting no change", "least_change_taken_as_resolved": "0.95 eV"}, "conduction offset": {"bar": "missed, with a mean error in a change of 0.70 eV, against a bar of 0.35 and 1.42 for predicting no change", "least_change_taken_as_resolved": "0.95 eV"}}}, "known_limit": "Our DFT code often warns that a k-mesh, which is shifted off Γ, lacks the crystal's symmetry. For 107 bulk crystals with that warning, the HSE06 gaps were within 0.1 eV of VASP's. Its effect on the slabs is untested.", "warnings": ["Nothing tests how far the two crystals would react in time, or whether this interface could be grown. Other faces, endings or oxygen contents can give very different values."], "caution": "Some of these results are doubtful; see the notes after them.", "substrate": {"formula": "CaF2", "space_group": "Fm-3m", "lattice_lengths_A": [5.427, 5.427, 5.427], "face": "(110)", "cells_in_the_ending": 1, "outer_planes_before_relaxing": "CaF₂, CaF₂ at 1.9 Å", "on_the_relaxed_bare_face": "each element's outermost atom lies at a depth of 0.0 Å for F and 0.2 Å for Ca", "hse06_gap_eV": 9.49, "r2scan_rvv10_gap_without_spin_orbit_coupling_eV": 7.94, "spin_orbit_coupling_included": false, "bare_ionisation_energy_eV": 8.77, "bare_electron_affinity_eV": -0.72}, "film": {"formula": "ScPtSb", "space_group": "F-43m", "lattice_lengths_A": [6.338, 6.338, 6.338], "face": "(110)", "cells_in_the_ending": 1, "outer_planes_before_relaxing": "ScPtSb, ScPtSb at 2.2 Å", "on_the_relaxed_bare_face": "each element's outermost atom lies at a depth of 0.0 Å for Sb, 0.3 Å for Sc and 0.4 Å for Pt", "note": "The lattice lengths are the unstrained crystal's, and the bare levels the strained film's.", "hse06_gap_eV": 0.78, "r2scan_rvv10_gap_without_spin_orbit_coupling_eV": 0.75, "spin_orbit_coupling_included": true, "bare_ionisation_energy_eV": 3.97, "bare_electron_affinity_eV": 3.19}, "fit": "3 cells of ScPtSb(110) on 4 of CaF₂(110), with [1-1-2] along [1-10], in 83.3 Å² and 210 atoms; the film is strained by −1.1% and −1.1% in the plane and +1.0% along its normal", "values": {"valence_offset_eV": 7.04, "conduction_offset_eV": -1.68, "work_of_separation_J_per_m2": 0.78, "shortest_distance_across_A": 2.0, "interface_dipole_eV": 2.23, "alignment": "straddling (type I), with the lower conduction edge in ScPtSb and the higher valence edge in ScPtSb"}, "standard_errors": {}, "definitions": {"valence_offset_eV": "The film's valence edge less the substrate's.", "conduction_offset_eV": "The film's conduction edge less the substrate's.", "work_of_separation_J_per_m2": "The energy to part the interface into two relaxed slabs, with the film still strained.", "shortest_distance_across_A": "The shortest distance between an atom of the substrate and one of the film.", "interface_dipole_eV": "How far joining raises the film's levels against the substrate's, from where a common vacuum level puts them."}, "search": ["the learned potential PET-MAD, with D3's dispersion, relaxed 32 placings, and has a work of separation of 1.04 J/m² for this one", "CaF₂ ends, before relaxing and in one cell of its face, in CaF₂, CaF₂ at 1.9 Å", "ScPtSb ends, before relaxing and in one cell of its face, in ScPtSb, ScPtSb at 2.2 Å"], "other_endings": [], "bonding": "shortest distance across 2.00 Å (Sc–F, the film's atom first); contacts within 1.17 times their covalent radii and 0.7 Å of both atoms' shortest: Sc–F 3.6 per nm² at 2.00–2.14 Å, Pt–Ca 1.2 per nm² at 3.07 Å, Sb–Ca 2.4 per nm² at 3.25–3.28 Å", "structure": {"cell_A": [[7.675, 0.0, 0.0], [0.0, 10.854, 0.0], [0.0, 0.0, 56.0]], "symbols": "Ca F F Ca F F Ca F F Ca F F Ca F F Ca F F Ca F F Ca F F Ca F F Ca F F Ca F F Ca F F Ca F F Ca F F Ca F F Ca F F Ca F F Ca F F Ca F F Ca F F Ca F F Ca F F Ca F F Ca F F Ca F F Ca F F Ca F F Ca F F Ca F F Ca F F Ca F F Ca F F Ca F F Ca F F Ca F F Ca F F Ca F F Ca F F Ca F F Ca F F Sc Pt Sb Sc Pt Sb Sc Pt Sb Sc Pt Sb Sc Pt Sb Sc Pt Sb Sc Pt Sb Sc Pt Sb Sc Pt Sb Sc Pt Sb Sc Pt Sb Sc Pt Sb Sc Pt Sb Sc Pt Sb Sc Pt Sb Sc Pt Sb Sc Pt Sb Sc Pt Sb Sc Pt Sb Sc Pt Sb Sc Pt Sb Sc Pt Sb Sc Pt Sb Sc Pt Sb Sc Pt Sb Sc Pt Sb Sc Pt Sb Sc Pt Sb Sc Pt Sb Sc Pt Sb", "substrate_atoms": 120, "positions_from_the_learned_potential_A": [[1.92, 2.71, 7.75], [0.0, 4.0, 7.57], [0.0, 1.43, 7.56], [0.0, 10.85, 9.42], [1.92, 1.35, 9.52], [1.92, 4.08, 9.52], [1.92, 2.71, 11.44], [0.0, 4.07, 11.41], [0.0, 1.35, 11.4], [0.0, 0.0, 13.33], [1.92, 1.36, 13.33], [1.92, 4.07, 13.33], [1.92, 2.71, 15.25], [0.0, 4.07, 15.25], [0.0, 1.36, 15.25], [0.0, 0.0, 17.17], [1.92, 1.36, 17.17], [1.92, 4.07, 17.17], [1.92, 2.71, 19.09], [0.0, 4.07, 19.09], [0.0, 1.36, 19.09], [0.03, 0.0, 20.99], [1.92, 1.34, 20.98], [1.92, 4.1, 20.97], [1.94, 2.77, 22.79], [0.0, 4.0, 22.84], [0.23, 1.28, 23.08], [7.44, 10.8, 24.82], [3.51, 1.88, 26.14], [1.94, 3.92, 24.73], [1.92, 8.14, 7.75], [0.0, 9.43, 7.57], [0.0, 6.85, 7.56], [0.0, 5.43, 9.42], [1.92, 6.78, 9.52], [1.92, 9.5, 9.52], [1.92, 8.14, 11.44], [0.0, 9.5, 11.41], [0.0, 6.78, 11.4], [0.0, 5.43, 13.33], [1.92, 6.78, 13.33], [1.92, 9.5, 13.33], [1.92, 8.14, 15.25], [0.0, 9.5, 15.25], [0.0, 6.78, 15.25], [0.0, 5.43, 17.17], [1.92, 6.78, 17.17], [1.92, 9.5, 17.17], [1.92, 8.14, 19.09], [0.0, 9.5, 19.09], [0.0, 6.78, 19.09], [7.64, 5.42, 20.94], [1.94, 6.75, 21.07], [1.92, 9.46, 21.05], [1.93, 8.0, 22.91], [0.13, 9.42, 23.08], [7.56, 6.72, 22.97], [0.14, 5.26, 24.73], [1.9, 6.72, 24.77], [1.76, 10.33, 25.81], [5.76, 2.71, 7.75], [3.84, 4.0, 7.57], [3.84, 1.43, 7.56], [3.84, 10.85, 9.42], [5.76, 1.35, 9.52], [5.76, 4.08, 9.52], [5.76, 2.71, 11.44], [3.84, 4.07, 11.41], [3.84, 1.35, 11.4], [3.84, 0.0, 13.33], [5.76, 1.36, 13.33], [5.76, 4.07, 13.33], [5.76, 2.71, 15.25], [3.84, 4.07, 15.25], [3.84, 1.36, 15.25], [3.84, 0.0, 17.17], [5.76, 1.36, 17.17], [5.76, 4.07, 17.17], [5.76, 2.71, 19.09], [3.84, 4.07, 19.09], [3.84, 1.36, 19.09], [3.81, 10.85, 21.01], [5.76, 1.35, 21.15], [5.75, 4.08, 21.01], [5.72, 2.77, 22.98], [3.83, 4.07, 22.88], [3.65, 1.29, 23.07], [3.97, 10.85, 24.94], [5.76, 1.29, 24.65], [5.74, 4.29, 24.77], [5.76, 8.14, 7.75], [3.84, 9.43, 7.57], [3.84, 6.85, 7.56], [3.84, 5.43, 9.42], [5.76, 6.78, 9.52], [5.76, 9.5, 9.52], [5.76, 8.14, 11.44], [3.84, 9.5, 11.41], [3.84, 6.78, 11.4], [3.84, 5.43, 13.33], [5.76, 6.78, 13.33], [5.76, 9.5, 13.33], [5.76, 8.14, 15.25], [3.84, 9.5, 15.25], [3.84, 6.78, 15.25], [3.84, 5.43, 17.17], [5.76, 6.78, 17.17], [5.76, 9.5, 17.17], [5.76, 8.14, 19.09], [3.84, 9.5, 19.09], [3.84, 6.78, 19.09], [3.87, 5.42, 20.95], [5.74, 6.82, 21.02], [5.76, 9.53, 21.13], [5.76, 8.16, 22.93], [3.67, 9.46, 23.11], [4.0, 6.74, 23.1], [3.71, 5.32, 24.89], [6.55, 6.71, 25.88], [5.72, 9.42, 24.81], [0.13, 2.81, 48.16], [5.23, 1.91, 48.07], [5.2, 4.65, 48.44], [4.01, 2.77, 46.0], [1.45, 1.87, 45.98], [6.58, 0.96, 45.98], [0.19, 2.76, 43.73], [5.3, 1.86, 43.73], [5.29, 4.58, 43.73], [4.02, 2.76, 41.46], [1.46, 1.86, 41.47], [6.57, 0.96, 41.46], [0.19, 2.76, 39.2], [5.3, 1.86, 39.2], [5.29, 4.58, 39.2], [4.02, 2.76, 36.94], [1.46, 1.86, 36.94], [6.57, 0.96, 36.94], [0.19, 2.76, 34.67], [5.3, 1.86, 34.68], [5.29, 4.58, 34.67], [4.02, 2.77, 32.43], [1.46, 1.86, 32.43], [6.56, 0.96, 32.43], [0.15, 2.79, 30.22], [5.27, 1.86, 30.18], [5.31, 4.57, 30.14], [3.94, 2.74, 27.85], [1.35, 1.93, 28.2], [6.52, 1.03, 27.85], [2.69, 6.42, 48.16], [0.11, 5.53, 48.07], [0.08, 8.26, 48.44], [6.57, 6.39, 46.0], [4.01, 5.48, 45.98], [1.46, 4.57, 45.98], [2.74, 6.38, 43.73], [0.18, 5.48, 43.73], [0.17, 8.2, 43.73], [6.58, 6.38, 41.46], [4.02, 5.48, 41.47], [1.45, 4.58, 41.46], [2.74, 6.38, 39.2], [0.18, 5.48, 39.2], [0.17, 8.2, 39.2], [6.58, 6.38, 36.94], [4.02, 5.48, 36.94], [1.45, 4.58, 36.94], [2.74, 6.38, 34.67], [0.18, 5.48, 34.68], [0.17, 8.2, 34.67], [6.57, 6.38, 32.42], [4.02, 5.47, 32.41], [1.45, 4.59, 32.42], [2.74, 6.38, 30.15], [0.17, 5.5, 30.17], [0.2, 8.18, 30.16], [6.49, 6.47, 27.83], [3.95, 5.49, 28.05], [1.37, 4.62, 27.82], [5.25, 10.04, 48.16], [2.67, 9.15, 48.07], [2.64, 1.03, 48.44], [1.46, 10.01, 46.0], [6.57, 9.1, 45.98], [4.02, 8.19, 45.98], [5.3, 10.0, 43.73], [2.74, 9.1, 43.73], [2.73, 0.96, 43.73], [1.47, 10.0, 41.46], [6.58, 9.1, 41.47], [4.01, 8.2, 41.46], [5.3, 10.0, 39.2], [2.74, 9.1, 39.2], [2.73, 0.96, 39.2], [1.47, 10.0, 36.94], [6.58, 9.1, 36.94], [4.01, 8.2, 36.94], [5.3, 10.0, 34.67], [2.74, 9.1, 34.68], [2.73, 0.96, 34.67], [1.46, 9.99, 32.43], [6.58, 9.09, 32.41], [4.0, 8.2, 32.42], [5.3, 10.0, 30.18], [2.73, 9.1, 30.16], [2.76, 0.94, 30.19], [1.47, 10.05, 27.87], [6.53, 9.18, 28.1], [3.95, 8.23, 27.77]], "relaxed_positions_A": [[1.92, 2.71, 7.75], [0.0, 4.0, 7.57], [0.0, 1.43, 7.56], [0.0, 10.85, 9.42], [1.92, 1.35, 9.52], [1.92, 4.08, 9.52], [1.92, 2.71, 11.44], [0.0, 4.07, 11.41], [0.0, 1.35, 11.4], [0.0, 0.0, 13.33], [1.92, 1.36, 13.33], [1.92, 4.07, 13.33], [1.92, 2.71, 15.25], [0.0, 4.07, 15.25], [0.0, 1.36, 15.25], [0.0, 0.0, 17.17], [1.92, 1.36, 17.17], [1.92, 4.07, 17.17], [1.92, 2.71, 19.09], [0.0, 4.07, 19.09], [0.0, 1.36, 19.09], [0.03, -0.01, 21.05], [1.92, 1.34, 20.93], [1.92, 4.1, 20.94], [1.94, 2.75, 22.79], [-0.01, 3.97, 22.78], [0.27, 1.24, 23.03], [7.45, 10.8, 24.84], [3.58, 2.04, 25.93], [1.93, 3.94, 24.63], [1.92, 8.14, 7.75], [0.0, 9.43, 7.57], [0.0, 6.85, 7.56], [0.0, 5.43, 9.42], [1.92, 6.78, 9.52], [1.92, 9.5, 9.52], [1.92, 8.14, 11.44], [0.0, 9.5, 11.41], [0.0, 6.78, 11.4], [0.0, 5.43, 13.33], [1.92, 6.78, 13.33], [1.92, 9.5, 13.33], [1.92, 8.14, 15.25], [0.0, 9.5, 15.25], [0.0, 6.78, 15.25], [0.0, 5.43, 17.17], [1.92, 6.78, 17.17], [1.92, 9.5, 17.17], [1.92, 8.14, 19.09], [0.0, 9.5, 19.09], [0.0, 6.78, 19.09], [7.65, 5.42, 20.98], [1.94, 6.77, 21.05], [1.92, 9.46, 21.02], [1.93, 8.01, 22.93], [0.13, 9.42, 23.02], [7.56, 6.71, 22.93], [0.11, 5.23, 24.75], [1.9, 6.67, 24.68], [1.78, 10.34, 25.72], [5.76, 2.71, 7.75], [3.84, 4.0, 7.57], [3.84, 1.43, 7.56], [3.84, 10.85, 9.42], [5.76, 1.35, 9.52], [5.76, 4.08, 9.52], [5.76, 2.71, 11.44], [3.84, 4.07, 11.41], [3.84, 1.35, 11.4], [3.84, 0.0, 13.33], [5.76, 1.36, 13.33], [5.76, 4.07, 13.33], [5.76, 2.71, 15.25], [3.84, 4.07, 15.25], [3.84, 1.36, 15.25], [3.84, 0.0, 17.17], [5.76, 1.36, 17.17], [5.76, 4.07, 17.17], [5.76, 2.71, 19.09], [3.84, 4.07, 19.09], [3.84, 1.36, 19.09], [3.81, 10.84, 21.08], [5.77, 1.35, 21.09], [5.75, 4.09, 20.96], [5.69, 2.78, 22.94], [3.81, 4.04, 22.8], [3.61, 1.27, 23.01], [4.0, 10.85, 25.04], [5.75, 1.2, 24.44], [5.71, 4.3, 24.63], [5.76, 8.14, 7.75], [3.84, 9.43, 7.57], [3.84, 6.85, 7.56], [3.84, 5.43, 9.42], [5.76, 6.78, 9.52], [5.76, 9.5, 9.52], [5.76, 8.14, 11.44], [3.84, 9.5, 11.41], [3.84, 6.78, 11.4], [3.84, 5.43, 13.33], [5.76, 6.78, 13.33], [5.76, 9.5, 13.33], [5.76, 8.14, 15.25], [3.84, 9.5, 15.25], [3.84, 6.78, 15.25], [3.84, 5.43, 17.17], [5.76, 6.78, 17.17], [5.76, 9.5, 17.17], [5.76, 8.14, 19.09], [3.84, 9.5, 19.09], [3.84, 6.78, 19.09], [3.86, 5.43, 20.99], [5.74, 6.82, 20.98], [5.75, 9.51, 21.1], [5.76, 8.15, 22.96], [3.69, 9.45, 23.08], [4.0, 6.72, 23.05], [3.7, 5.3, 24.9], [6.44, 6.68, 25.76], [5.74, 9.41, 24.77], [0.15, 2.81, 48.08], [5.24, 1.92, 47.98], [5.22, 4.65, 48.35], [4.03, 2.77, 45.91], [1.47, 1.87, 45.9], [6.6, 0.96, 45.89], [0.2, 2.76, 43.64], [5.32, 1.86, 43.64], [5.3, 4.58, 43.64], [4.04, 2.76, 41.38], [1.48, 1.86, 41.38], [6.58, 0.97, 41.38], [0.2, 2.76, 39.11], [5.32, 1.86, 39.12], [5.3, 4.58, 39.11], [4.04, 2.76, 36.85], [1.48, 1.86, 36.85], [6.58, 0.97, 36.85], [0.2, 2.76, 34.59], [5.32, 1.86, 34.59], [5.3, 4.58, 34.59], [4.03, 2.78, 32.33], [1.48, 1.87, 32.34], [6.58, 0.97, 32.34], [0.18, 2.79, 30.1], [5.27, 1.89, 30.12], [5.32, 4.57, 30.04], [3.93, 2.75, 27.76], [1.39, 1.91, 28.07], [6.49, 1.07, 27.73], [2.71, 6.43, 48.08], [0.13, 5.53, 47.98], [0.1, 8.27, 48.35], [6.59, 6.39, 45.91], [4.03, 5.49, 45.9], [1.48, 4.58, 45.89], [2.76, 6.38, 43.64], [0.2, 5.48, 43.64], [0.19, 8.2, 43.64], [6.6, 6.38, 41.38], [4.04, 5.48, 41.38], [1.47, 4.58, 41.38], [2.76, 6.38, 39.11], [0.2, 5.48, 39.12], [0.19, 8.2, 39.11], [6.6, 6.38, 36.85], [4.04, 5.48, 36.85], [1.47, 4.58, 36.85], [2.76, 6.38, 34.59], [0.2, 5.48, 34.59], [0.19, 8.2, 34.59], [6.58, 6.39, 32.33], [4.03, 5.48, 32.32], [1.46, 4.6, 32.33], [2.73, 6.4, 30.05], [0.16, 5.52, 30.11], [0.2, 8.19, 30.07], [6.47, 6.5, 27.76], [3.95, 5.49, 27.95], [1.32, 4.65, 27.74], [5.27, 10.04, 48.08], [2.69, 9.15, 47.98], [2.66, 1.03, 48.35], [1.47, 10.01, 45.91], [6.58, 9.11, 45.9], [4.04, 8.19, 45.89], [5.32, 10.0, 43.64], [2.76, 9.1, 43.64], [2.75, 0.97, 43.64], [1.48, 10.0, 41.38], [6.59, 9.1, 41.38], [4.03, 8.2, 41.38], [5.32, 10.0, 39.11], [2.76, 9.1, 39.12], [2.75, 0.97, 39.11], [1.48, 10.0, 36.85], [6.59, 9.1, 36.85], [4.03, 8.2, 36.85], [5.32, 10.0, 34.59], [2.76, 9.1, 34.59], [2.75, 0.97, 34.59], [1.47, 10.0, 32.33], [6.59, 9.1, 32.33], [4.02, 8.2, 32.33], [5.31, 10.01, 30.07], [2.72, 9.12, 30.11], [2.76, 0.96, 30.09], [1.46, 10.06, 27.82], [6.55, 9.19, 28.0], [3.93, 8.28, 27.7]], "largest_force_eV_per_A": 0.031}, "notes_on_the_results": {"warnings": ["Alone, the slab of ScPtSb has states deep in its gap, as a face that isn't fully reconstructed does. Its bare levels, the dipole and the work may therefore be far from a real surface's, and so may the line-up where the crystals hardly bond.", "The joined cell has rearranged, moving an atom of F in CaF₂ by 2.1 Å, and another search could end elsewhere.", "The crystals have begun to react or mix, and the values include that. These atoms have lost at least half of their shortest bonds to their own crystal, and are bonded to the other: 2 F of CaF₂ (from Ca to Sc)."]}, "run_times": ["structure search with the learned potential PET-MAD and D3 (210 atoms): 408 s on 16 vCPUs (AMD EPYC).", "r²SCAN+rVV10 potentials and edges of a bulk crystal in our DFT code, 2 runs (3 atoms): 5 to 9 s each on 16 vCPUs (AMD EPYC, Intel Xeon).", "HSE06 band edges of a bulk crystal in our DFT code, 2 runs (3 atoms): 5 to 10 s each on 16 vCPUs (AMD EPYC, Intel Xeon).", "r²SCAN+rVV10 relaxation of a slab in our DFT code (210 atoms): 2,689 s on 16 vCPUs (AMD EPYC).", "r²SCAN+rVV10 single point of a slab in our DFT code, 3 runs (90 to 210 atoms): 68 to 559 s each on 16 vCPUs (AMD EPYC, Intel Xeon).", "r²SCAN+rVV10 relaxation of a slab in our DFT code, 2 runs (90 to 120 atoms): 88 to 105 s each on 16 vCPUs (Intel Xeon)."]}